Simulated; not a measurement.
{"material": "P-6m2 InSe(0001) on Pm-3m BaZrO₃(100)", "family": "junctions of semiconductors and insulators", "design": {"substrate": "BaZrO3", "film": "InSe P-6m2", "fit": 1}, "method": "One abrupt interface between two stoichiometric slabs in vacuum, at 0 K, with the film strained to the substrate. Indices are on the axes of each space group's standard setting. Each crystal was relaxed beforehand in r²SCAN+rVV10 in VASP. The learned potential PET-MAD ranked its faces and endings, and with D3 chose the arrangement, and but for magnetic metals and some other magnets set the film's thinning and inner displacements and each slab's far face, which DFT holds as they are. r²SCAN+rVV10 in our DFT code (PAW, 480 eV, dipole correction) relaxed up to 6 Å on each side of the interface, and the same atoms of each slab alone, for up to three pairs of endings. The values are those of the pair with the highest work of separation less the cost of its two cuts, which is the potential's less what the bare slabs gain in DFT. Band edges are those of the unstrained bulk crystals in HSE06, plus any spin–orbit shift from r²SCAN in VASP, lined up by the atoms' potentials in each slab's middle, and followed to the interface along any field there.", "check_against_measurements": {"summary": "The valence offsets were compared with published measurements on 103 pairs, whatever face was measured, and the conduction offsets on 40, many of them derived from measured gaps. They were 0.91 and 0.93 eV off (root mean square). Half of the valence offsets were within 0.38 eV, but 19 missed by over 1 eV, and the worst by 3.9 eV. Sorted afterwards, those with a face that is said to be made neutral by a partly filled plane, or with a warning of a field, did no better than predicting no change, and those with a gap of over 6 eV were about 1.2 eV off. The work and the dipole are unchecked. About a fifth of the library was added after this comparison: most of its magnets, ordered alloys and semimetals, every crystal of over 24 atoms, and those with Pr, Nd or a noble gas.", "properties": {"valence offset": {"bar": "missed, with a mean error in a change of 0.92 eV, against a bar of 0.35 and 1.76 for predicting no change", "least_change_taken_as_resolved": "0.95 eV"}, "conduction offset": {"bar": "missed, with a mean error in a change of 0.70 eV, against a bar of 0.35 and 1.42 for predicting no change", "least_change_taken_as_resolved": "0.95 eV"}}}, "warnings": ["Nothing tests how far the two crystals would react in time, or whether this interface could be grown. Other faces, endings or oxygen contents can give very different values."], "substrate": {"formula": "BaZrO3", "space_group": "Pm-3m", "lattice_lengths_A": [4.195, 4.195, 4.195], "face": "(100)", "cells_in_the_ending": 1, "outer_planes_before_relaxing": "ZrO₂, BaO at 2.1 Å", "on_the_relaxed_bare_face": "each element's outermost atom lies at a depth of 0.0 Å for O, 0.0 Å for Zr and 1.9 Å for Ba", "hse06_gap_eV": 4.68, "r2scan_rvv10_gap_without_spin_orbit_coupling_eV": 3.74, "spin_orbit_coupling_included": true, "bare_ionisation_energy_eV": 6.45, "bare_electron_affinity_eV": 1.77}, "film": {"formula": "InSe", "space_group": "P-6m2", "lattice_lengths_A": [4.026, 4.026, 16.891], "face": "(0001)", "cells_in_the_ending": 1, "outer_planes_before_relaxing": "Se, In at 1.3 Å", "on_the_relaxed_bare_face": "each element's outermost atom lies at a depth of 0.0 Å for Se and 1.2 Å for In", "note": "The lattice lengths are the unstrained crystal's, and the bare levels the strained film's.", "hse06_gap_eV": 1.1, "r2scan_rvv10_gap_without_spin_orbit_coupling_eV": 0.79, "spin_orbit_coupling_included": true, "bare_ionisation_energy_eV": 5.7, "bare_electron_affinity_eV": 4.6}, "fit": "6 cells of InSe(0001) on 5 of BaZrO₃(100), with [1-210] along [010], in 88.0 Å² and 221 atoms; the film is strained by +4.2% and +0.3% in the plane and −1.4% along its normal", "values": {"valence_offset_eV": 0.64, "conduction_offset_eV": -2.93, "work_of_separation_J_per_m2": 0.35, "shortest_distance_across_A": 3.22, "interface_dipole_eV": -0.1, "alignment": "straddling (type I), with the lower conduction edge in InSe and the higher valence edge in InSe"}, "standard_errors": {"work_of_separation_J_per_m2": 0.03, "valence_offset_eV": 0.39, "conduction_offset_eV": 0.39, "interface_dipole_eV": 0.4, "shortest_distance_across_A": 0.03}, "definitions": {"valence_offset_eV": "The film's valence edge less the substrate's.", "conduction_offset_eV": "The film's conduction edge less the substrate's.", "work_of_separation_J_per_m2": "The energy to part the interface into two relaxed slabs, with the film still strained.", "shortest_distance_across_A": "The shortest distance between an atom of the substrate and one of the film.", "interface_dipole_eV": "How far joining raises the film's levels against the substrate's, from where a common vacuum level puts them.", "standard_errors": "Rough allowances for tied endings, a field in a slab, charge in r²SCAN's bands or a semimetal's gap on the k-mesh. They aren't statistical, and leave out the method's own error."}, "search": ["the learned potential PET-MAD, with D3's dispersion, relaxed 32 placings of 2 pairs of endings, and has a work of separation of 0.46 J/m² for this one", "BaZrO₃ ends, before relaxing and in one cell of its face, in ZrO₂, BaO at 2.1 Å", "InSe ends, before relaxing and in one cell of its face, in Se, In at 1.3 Å"], "other_endings": ["in the same DFT with BaZrO₃ ending in BaO, ZrO₂ at 2.1 Å, which ranks 0.06 J/m² behind: valence offset −0.13 eV, conduction offset −3.71 eV, dipole +0.71 eV and work of separation 0.30 J/m², with a bare ionisation energy of 4.86 eV for BaZrO₃ and Se–O nearest across (its joined cell's furthest atom, of Ba, moved 0.17 Å; less sure, for a field in a slab)", "another pair of endings ties with the first, in this ranking or in the potential's alone, so its values could have come first"], "bonding": "shortest distance across 3.22 Å (Se–Zr, the film's atom first); contacts within 1.17 times their covalent radii and 0.7 Å of both atoms' shortest: Se–Zr 3.4 per nm² at 3.22–3.23 Å", "structure": {"cell_A": [[4.195, 0.0, 0.0], [0.0, 20.974, 0.0], [0.0, 0.0, 67.2]], "symbols": "Ba O Zr O O Ba O Zr O O Ba O Zr O O Ba O Zr O O Ba O Zr O O Ba O Zr O O Ba O Zr O O Ba O Zr O O Ba O Zr O O Ba O Zr O O Ba O Zr O O Ba O Zr O O Ba O Zr O O Ba O Zr O O Ba O Zr O O Ba O Zr O O Ba O Zr O O Ba O Zr O O Ba O Zr O O Ba O Zr O O Ba O Zr O O Ba O Zr O O Ba O Zr O O Ba O Zr O O Ba O Zr O O Se In In Se Se In In Se Se In In Se Se In In Se Se In In Se Se In In Se Se In In Se Se In In Se Se In In Se Se In In Se Se In In Se Se In In Se Se In In Se Se In In Se Se In In Se Se In In Se Se In In Se Se In In Se Se In In Se Se In In Se Se In In Se Se In In Se Se In In Se Se In In Se", "substrate_atoms": 125, "positions_from_the_learned_potential_A": [[0.01, 0.0, 7.73], [2.09, 2.09, 7.58], [2.1, 2.1, 9.62], [4.19, 2.09, 9.65], [2.1, 20.97, 9.65], [0.0, 20.97, 11.8], [2.1, 2.1, 11.77], [2.1, 2.1, 13.86], [0.0, 2.1, 13.86], [2.1, 0.0, 13.86], [0.0, 0.0, 15.96], [2.1, 2.1, 15.96], [2.1, 2.1, 18.06], [0.0, 2.1, 18.06], [2.1, 0.0, 18.06], [0.0, 0.0, 20.16], [2.1, 2.1, 20.16], [2.1, 2.09, 22.24], [0.0, 2.1, 22.22], [2.1, 0.0, 22.22], [4.18, 20.96, 24.44], [2.12, 2.07, 24.35], [2.11, 2.1, 26.34], [0.02, 2.11, 26.32], [2.07, 20.96, 26.31], [0.01, 4.2, 7.73], [2.09, 6.29, 7.58], [2.1, 6.29, 9.62], [4.19, 6.29, 9.65], [2.1, 4.19, 9.65], [0.0, 4.19, 11.8], [2.1, 6.29, 11.77], [2.1, 6.29, 13.86], [0.0, 6.29, 13.86], [2.1, 4.19, 13.86], [0.0, 4.19, 15.96], [2.1, 6.29, 15.96], [2.1, 6.29, 18.06], [0.0, 6.29, 18.06], [2.1, 4.19, 18.06], [0.0, 4.19, 20.16], [2.1, 6.29, 20.16], [2.1, 6.3, 22.25], [0.0, 6.29, 22.22], [2.1, 4.2, 22.23], [0.01, 4.2, 24.43], [2.11, 6.32, 24.35], [2.11, 6.31, 26.35], [0.02, 6.28, 26.33], [2.13, 4.2, 26.25], [0.01, 8.39, 7.73], [2.09, 10.48, 7.58], [2.1, 10.49, 9.62], [4.19, 10.48, 9.65], [2.1, 8.39, 9.65], [0.0, 8.39, 11.8], [2.1, 10.49, 11.77], [2.1, 10.49, 13.86], [0.0, 10.49, 13.86], [2.1, 8.39, 13.86], [0.0, 8.39, 15.96], [2.1, 10.49, 15.96], [2.1, 10.49, 18.06], [0.0, 10.49, 18.06], [2.1, 8.39, 18.06], [0.0, 8.39, 20.16], [2.1, 10.49, 20.16], [2.09, 10.49, 22.25], [4.19, 10.48, 22.22], [2.1, 8.39, 22.22], [4.19, 8.41, 24.43], [2.07, 10.5, 24.35], [2.06, 10.51, 26.36], [4.16, 10.49, 26.31], [2.07, 8.4, 26.31], [0.01, 12.59, 7.73], [2.09, 14.68, 7.58], [2.1, 14.68, 9.62], [4.19, 14.67, 9.65], [2.1, 12.58, 9.65], [0.0, 12.58, 11.8], [2.1, 14.68, 11.77], [2.1, 14.68, 13.86], [0.0, 14.68, 13.86], [2.1, 12.58, 13.86], [0.0, 12.58, 15.96], [2.1, 14.68, 15.96], [2.1, 14.68, 18.06], [0.0, 14.68, 18.06], [2.1, 12.58, 18.06], [0.0, 12.58, 20.16], [2.1, 14.68, 20.16], [2.1, 14.68, 22.24], [0.01, 14.68, 22.21], [2.1, 12.58, 22.22], [0.0, 12.59, 24.42], [2.14, 14.68, 24.33], [2.14, 14.68, 26.34], [0.05, 14.68, 26.25], [2.11, 12.59, 26.32], [0.01, 16.78, 7.73], [2.09, 18.87, 7.58], [2.1, 18.88, 9.62], [4.19, 18.87, 9.65], [2.1, 16.78, 9.65], [0.0, 16.78, 11.8], [2.1, 18.87, 11.77], [2.1, 18.88, 13.86], [0.0, 18.88, 13.86], [2.1, 16.78, 13.86], [0.0, 16.78, 15.96], [2.1, 18.88, 15.96], [2.1, 18.88, 18.06], [0.0, 18.88, 18.06], [2.1, 16.78, 18.06], [0.0, 16.78, 20.16], [2.1, 18.88, 20.16], [2.09, 18.87, 22.25], [4.19, 18.88, 22.22], [2.1, 16.78, 22.21], [0.0, 16.78, 24.42], [2.07, 18.86, 24.35], [2.06, 18.87, 26.36], [4.15, 18.88, 26.31], [2.1, 16.77, 26.32], [3.3, 5.4, 59.62], [3.3, 3.04, 58.39], [3.28, 3.05, 55.59], [3.29, 5.41, 54.38], [1.19, 4.25, 51.28], [3.29, 5.39, 50.06], [3.28, 5.39, 47.26], [1.19, 4.26, 46.05], [3.29, 5.4, 42.95], [3.29, 3.04, 41.73], [3.28, 3.05, 38.94], [3.29, 5.41, 37.72], [1.19, 4.25, 34.62], [3.29, 5.38, 33.42], [3.3, 5.33, 30.65], [1.2, 4.24, 29.39], [1.2, 1.9, 59.62], [1.2, 20.52, 58.39], [1.19, 20.53, 55.59], [1.19, 1.91, 54.38], [3.29, 0.76, 51.28], [1.19, 1.89, 50.06], [1.19, 1.9, 47.26], [3.28, 0.76, 46.05], [1.19, 1.91, 42.95], [1.19, 20.52, 41.73], [1.19, 20.53, 38.94], [1.19, 1.91, 37.72], [3.29, 0.76, 34.62], [1.19, 1.9, 33.43], [1.18, 1.91, 30.66], [3.27, 0.83, 29.39], [3.3, 19.38, 59.62], [3.3, 17.02, 58.39], [3.28, 17.03, 55.59], [3.29, 19.39, 54.38], [1.19, 18.24, 51.28], [3.29, 19.37, 50.06], [3.28, 19.38, 47.26], [1.19, 18.24, 46.05], [3.29, 19.39, 42.95], [3.29, 17.02, 41.73], [3.28, 17.03, 38.94], [3.29, 19.39, 37.72], [1.19, 18.24, 34.62], [3.29, 19.38, 33.42], [3.36, 19.45, 30.62], [1.28, 18.31, 29.4], [1.2, 15.89, 59.62], [1.2, 13.53, 58.39], [1.19, 13.53, 55.59], [1.19, 15.89, 54.38], [3.29, 14.74, 51.28], [1.19, 15.87, 50.06], [1.19, 15.88, 47.26], [3.28, 14.75, 46.05], [1.19, 15.89, 42.95], [1.19, 13.53, 41.73], [1.19, 13.53, 38.94], [1.19, 15.89, 37.72], [3.29, 14.74, 34.62], [1.18, 15.88, 33.41], [1.13, 15.91, 30.59], [3.18, 14.72, 29.37], [3.3, 12.39, 59.62], [3.3, 10.03, 58.39], [3.28, 10.04, 55.59], [3.29, 12.4, 54.38], [1.19, 11.25, 51.28], [3.29, 12.38, 50.06], [3.28, 12.38, 47.26], [1.19, 11.25, 46.05], [3.29, 12.4, 42.95], [3.29, 10.03, 41.73], [3.28, 10.04, 38.94], [3.29, 12.4, 37.72], [1.19, 11.25, 34.62], [3.3, 12.37, 33.4], [3.33, 12.33, 30.58], [1.28, 11.14, 29.38], [1.2, 8.9, 59.62], [1.2, 6.54, 58.39], [1.19, 6.54, 55.59], [1.19, 8.9, 54.38], [3.29, 7.75, 51.28], [1.19, 8.88, 50.06], [1.19, 8.89, 47.26], [3.28, 7.75, 46.05], [1.19, 8.9, 42.95], [1.19, 6.54, 41.73], [1.19, 6.54, 38.94], [1.19, 8.9, 37.72], [3.29, 7.75, 34.62], [1.18, 8.88, 33.42], [1.19, 8.77, 30.62], [3.27, 7.66, 29.38]], "relaxed_positions_A": [[0.01, 0.0, 7.73], [2.09, 2.09, 7.58], [2.1, 2.1, 9.62], [4.19, 2.09, 9.65], [2.1, 20.97, 9.65], [0.0, 20.97, 11.8], [2.1, 2.1, 11.77], [2.1, 2.1, 13.86], [0.0, 2.1, 13.86], [2.1, 0.0, 13.86], [0.0, 0.0, 15.96], [2.1, 2.1, 15.96], [2.1, 2.1, 18.06], [0.0, 2.1, 18.06], [2.1, 0.0, 18.06], [0.0, 0.0, 20.16], [2.1, 2.1, 20.16], [2.1, 2.09, 22.23], [0.0, 2.1, 22.24], [2.1, -0.0, 22.24], [4.19, 20.96, 24.43], [2.11, 2.07, 24.36], [2.11, 2.09, 26.34], [0.02, 2.11, 26.38], [2.08, 20.97, 26.35], [0.01, 4.2, 7.73], [2.09, 6.29, 7.58], [2.1, 6.29, 9.62], [4.19, 6.29, 9.65], [2.1, 4.19, 9.65], [0.0, 4.19, 11.8], [2.1, 6.29, 11.77], [2.1, 6.29, 13.86], [0.0, 6.29, 13.86], [2.1, 4.19, 13.86], [0.0, 4.19, 15.96], [2.1, 6.29, 15.96], [2.1, 6.29, 18.06], [0.0, 6.29, 18.06], [2.1, 4.19, 18.06], [0.0, 4.19, 20.16], [2.1, 6.29, 20.16], [2.1, 6.29, 22.24], [0.0, 6.29, 22.24], [2.1, 4.2, 22.25], [0.01, 4.19, 24.43], [2.11, 6.32, 24.36], [2.11, 6.3, 26.34], [0.01, 6.28, 26.38], [2.13, 4.19, 26.3], [0.01, 8.39, 7.73], [2.09, 10.48, 7.58], [2.1, 10.49, 9.62], [4.19, 10.48, 9.65], [2.1, 8.39, 9.65], [0.0, 8.39, 11.8], [2.1, 10.49, 11.77], [2.1, 10.49, 13.86], [0.0, 10.49, 13.86], [2.1, 8.39, 13.86], [0.0, 8.39, 15.96], [2.1, 10.49, 15.96], [2.1, 10.49, 18.06], [0.0, 10.49, 18.06], [2.1, 8.39, 18.06], [0.0, 8.39, 20.16], [2.1, 10.49, 20.16], [2.1, 10.49, 22.24], [4.19, 10.48, 22.24], [2.1, 8.39, 22.24], [4.19, 8.4, 24.43], [2.08, 10.5, 24.36], [2.08, 10.5, 26.35], [4.17, 10.48, 26.35], [2.08, 8.4, 26.36], [0.01, 12.59, 7.73], [2.09, 14.68, 7.58], [2.1, 14.68, 9.62], [4.19, 14.67, 9.65], [2.1, 12.58, 9.65], [0.0, 12.58, 11.8], [2.1, 14.68, 11.77], [2.1, 14.68, 13.86], [0.0, 14.68, 13.86], [2.1, 12.58, 13.86], [0.0, 12.58, 15.96], [2.1, 14.68, 15.96], [2.1, 14.68, 18.06], [0.0, 14.68, 18.06], [2.1, 12.58, 18.06], [0.0, 12.58, 20.16], [2.1, 14.68, 20.16], [2.1, 14.68, 22.23], [0.01, 14.68, 22.23], [2.1, 12.58, 22.23], [0.0, 12.59, 24.42], [2.13, 14.68, 24.34], [2.13, 14.68, 26.34], [0.04, 14.68, 26.29], [2.11, 12.59, 26.37], [0.01, 16.78, 7.73], [2.09, 18.87, 7.58], [2.1, 18.88, 9.62], [4.19, 18.87, 9.65], [2.1, 16.78, 9.65], [0.0, 16.78, 11.8], [2.1, 18.87, 11.77], [2.1, 18.88, 13.86], [0.0, 18.88, 13.86], [2.1, 16.78, 13.86], [0.0, 16.78, 15.96], [2.1, 18.88, 15.96], [2.1, 18.88, 18.06], [0.0, 18.88, 18.06], [2.1, 16.78, 18.06], [0.0, 16.78, 20.16], [2.1, 18.88, 20.16], [2.1, 18.87, 22.24], [4.19, 18.88, 22.24], [2.1, 16.78, 22.23], [0.0, 16.78, 24.42], [2.07, 18.86, 24.36], [2.08, 18.87, 26.35], [4.16, 18.88, 26.34], [2.1, 16.77, 26.37], [3.29, 5.39, 59.6], [3.29, 3.03, 58.37], [3.28, 3.04, 55.57], [3.28, 5.4, 54.36], [1.18, 4.25, 51.26], [3.28, 5.38, 50.04], [3.27, 5.38, 47.24], [1.18, 4.25, 46.03], [3.28, 5.4, 42.93], [3.28, 3.03, 41.71], [3.28, 3.04, 38.92], [3.28, 5.4, 37.7], [1.18, 4.25, 34.6], [3.28, 5.37, 33.4], [3.27, 5.35, 30.62], [1.17, 4.25, 29.38], [1.19, 1.9, 59.6], [1.19, 20.51, 58.37], [1.18, 20.52, 55.57], [1.18, 1.9, 54.36], [3.28, 0.75, 51.26], [1.18, 1.88, 50.04], [1.18, 1.89, 47.24], [3.27, 0.75, 46.03], [1.18, 1.9, 42.93], [1.18, 20.51, 41.71], [1.18, 20.52, 38.92], [1.18, 1.9, 37.7], [3.28, 0.75, 34.6], [1.18, 1.89, 33.4], [1.17, 1.91, 30.62], [3.27, 0.8, 29.37], [3.29, 19.37, 59.6], [3.29, 17.01, 58.37], [3.28, 17.02, 55.57], [3.28, 19.38, 54.36], [1.18, 18.23, 51.26], [3.28, 19.36, 50.04], [3.27, 19.37, 47.24], [1.18, 18.23, 46.03], [3.28, 19.38, 42.93], [3.28, 17.02, 41.71], [3.28, 17.02, 38.92], [3.28, 19.38, 37.7], [1.18, 18.23, 34.6], [3.28, 19.37, 33.4], [3.3, 19.43, 30.61], [1.22, 18.28, 29.4], [1.19, 15.88, 59.6], [1.19, 13.52, 58.37], [1.18, 13.53, 55.57], [1.18, 15.88, 54.36], [3.28, 14.73, 51.26], [1.18, 15.87, 50.04], [1.18, 15.87, 47.24], [3.27, 14.74, 46.03], [1.18, 15.88, 42.93], [1.18, 13.52, 41.71], [1.18, 13.53, 38.92], [1.18, 15.88, 37.7], [3.28, 14.73, 34.6], [1.17, 15.87, 33.39], [1.15, 15.9, 30.58], [3.21, 14.73, 29.38], [3.29, 12.38, 59.6], [3.29, 10.02, 58.37], [3.28, 10.03, 55.57], [3.28, 12.39, 54.36], [1.18, 11.24, 51.26], [3.28, 12.37, 50.04], [3.27, 12.38, 47.24], [1.18, 11.24, 46.03], [3.28, 12.39, 42.93], [3.28, 10.03, 41.71], [3.28, 10.03, 38.92], [3.28, 12.39, 37.7], [1.18, 11.24, 34.6], [3.28, 12.36, 33.38], [3.28, 12.34, 30.57], [1.22, 11.17, 29.38], [1.19, 8.89, 59.6], [1.19, 6.53, 58.37], [1.18, 6.53, 55.57], [1.18, 8.89, 54.36], [3.28, 7.74, 51.26], [1.18, 8.87, 50.04], [1.18, 8.88, 47.24], [3.27, 7.75, 46.03], [1.18, 8.89, 42.93], [1.18, 6.53, 41.71], [1.18, 6.53, 38.92], [1.18, 8.89, 37.7], [3.28, 7.74, 34.6], [1.18, 8.86, 33.39], [1.19, 8.8, 30.6], [3.27, 7.69, 29.37]], "largest_force_eV_per_A": 0.079}, "run_times": ["structure search with the learned potential PET-MAD and D3 (221 atoms): 408 s on 16 vCPUs (AMD EPYC).", "r²SCAN+rVV10 potentials and edges of a bulk crystal in our DFT code, 2 runs (5 to 8 atoms): 5 to 7 s each on 16 vCPUs (AMD EPYC).", "HSE06 band edges of a bulk crystal in our DFT code, 2 runs (5 to 8 atoms): 5 to 10 s each on 16 vCPUs (AMD EPYC).", "r²SCAN+rVV10 relaxation of a slab in our DFT code, 2 runs (221 atoms): 1,700 to 2,336 s each on 60 vCPUs (Intel Xeon).", "r²SCAN+rVV10 single point of a slab in our DFT code, 2 runs (221 atoms): 453 to 1,092 s each on 60 vCPUs (Intel Xeon).", "r²SCAN+rVV10 relaxation of a slab in our DFT code, 3 runs (96 to 125 atoms): 77 to 129 s each on 16 vCPUs (AMD EPYC, Intel Xeon).", "r²SCAN+rVV10 single point of a slab in our DFT code, 3 runs (96 to 125 atoms): 80 to 160 s each on 16 vCPUs (AMD EPYC, Intel Xeon)."]}